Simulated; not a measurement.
{"formula": "Ti10In3Sb3", "space_group": "P-62m", "property": "plasma frequency and Fermi velocity", "method": {"name": "r²SCAN", "program": "The DFT code and BoltzTraP2 26.3.1", "known_error": "In our tests on 28 metals, its plasma frequencies missed the measured ones by 13% in the median and were mostly too high, most of all in the magnets Fe and FeSn, at 1.7 and 2.6 times the measured."}, "notes": ["BoltzTraP2 interpolated the bands from 171 irreducible k-points. The sums over the Fermi surface are at 300 K, without spin–orbit coupling. The plasma frequency is Drude's, unscreened. All electrons are taken to have one mean free path λ, which isn't calculated. Correlations that make electrons heavier are left out."], "values": {"plasma_frequency_eV": 1.92, "rms_fermi_velocity_1e5_m_per_s": 2.14, "resistivity_times_mean_free_path_1e-16_ohm_m2": 30.6, "lowest_plasma_frequency_eV": 1.5, "highest_plasma_frequency_eV": 2.55, "resistivity_times_mean_free_path_along_best_axis_1e-16_ohm_m2": 19.1, "resistivity_times_mean_free_path_along_worst_axis_1e-16_ohm_m2": 43.7}, "structure": {"cell": {"a": 8.031, "c": 5.412}, "sites": [["Ti", "3f", 0.2453, 0, 0], ["Ti", "3g", 0.7591, 0, 0.5], ["Ti", "4h", "1/3", "2/3", 0.2505], ["In", "3f", 0.6095, 0, 0], ["Sb", "3g", 0.3924, 0, 0.5]], "relaxed_in": "r²SCAN", "starting_structure": "a guess, made by putting other elements into a structure that a learned potential had relaxed, and scaling its cell"}, "ground_state": {"method": "r²SCAN", "program": "dft", "energy_above_hull_meV_per_atom": 53, "magnetic_order": "none"}, "notes_on_the_results": {"notes": ["The plasma frequency is 1.50 eV in the ab plane and 2.55 along c, with a root mean square of 1.92. On their own k-mesh, these sums have 0.58 states per eV and atom at the Fermi level.", "The resistivity times λ is 43.7 × 10⁻¹⁶ Ω m² in the ab plane and 19.1 along c, with a harmonic mean of 30.6."]}, "run_times": {"this_property": ["r²SCAN single point with band energies, 5 runs (16 atoms, 200 k-points): from 20 s (bands at 35 k-points) to 1.9 min (bands at 320 k-points) on 16 vCPUs, summing to 4.5 min.", "BoltzTraP2, band interpolation and Boltzmann transport, 3 runs (16 atoms, 11 bands): from 2 s (35 irreducible k-points) to 4 s (171 irreducible k-points) on 4 vCPUs (AMD EPYC), summing to 10 s.", "Together these used 73 vCPU-minutes."]}}